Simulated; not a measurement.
{"formula": "Fr2YAgCl6", "space_group": "Fm-3m", "property": "orbital make-up of the electronic states", "method": {"name": "r²SCAN+rVV10, with Löwdin's projections of the states", "program": "our DFT code", "known_error": "In our tests on 61 crystals, our DFT code and VASP agreed within 0.05 eV on a centre and 1 point on a share nine times in ten, but another choice of orbitals often changes a share by 10 to 60% of itself, and typically moves a centre by 0.1 eV, or by 0.3 for an early metal's d and 0.7 for a metal's p."}, "notes": ["Our DFT code projects the states on free atoms' orbitals, made orthogonal by Löwdin's method, and our own script averages over energy, so counts and shares are approximate.", "A shell's centre is the mean energy of the middle 80% of its filled states, over all its element's atoms, and its marks are the means around their 10% and 90% points. Its count includes its share of the bonds, so a formally empty shell has one too.", "Energies are from the valence-band top, and states are counted down to −12 eV, or −17 for Y 4d and Cl 3p. A shell may have gaps between its marks, so its centre is a mean and needn't be a level. Weight in a distant band can pull a mark far out, and the centre too.", "The shares of the highest filled and the lowest empty state are means over any states that are degenerate with them. Those within 0.3 eV can differ, since a flatter band nearby can outweigh that state.", "The rest of the states lies in shells that aren't named, such as most elements' outer s, or in no orbital, as between the atoms. At the lowest empty state it is so large that the named shells are a poor description. Most metals' empty p shells aren't projected on, so their neighbours' counts and shares take in part of that weight.", "The d shell of Y is wide enough to take in part of the neighbours' states, so its weight in the filled states can be too high.", "The values leave out spin–orbit coupling.", "The remaining notes are on the crystal's structure and ground state.", "Nearly all the compounds of Fr from which the hull is built are copies of like elements' compounds, so a missing competing phase is likelier than usual.", "r²SCAN+rVV10 puts Cu's and Ag's filled d levels too high, so such a compound's gap is typically 1 to 2 eV too narrow, and can close."], "structure": {"cell": {"a": 10.674}, "sites": [["Fr", "8c", 0.25, 0.25, 0.25], ["Ag", "4a", 0, 0, 0], ["Y", "4b", 0.5, 0.5, 0.5], ["Cl", "24e", 0.2542, 0, 0]], "relaxed_in": "r²SCAN+rVV10", "starting_structure": "a guess, made by putting other elements into another crystal's structure, with its cell estimated from like compounds, by learned potentials and a fit to DFT's volumes"}, "values": {"filled_shells": {"Ag 4d": {"electrons_per_atom": 9.9, "centre_eV": -1.43, "lower_mark_eV": -3.2, "upper_mark_eV": -0.2}, "Y 4d": {"electrons_per_atom": 1.7, "centre_eV": null, "lower_mark_eV": null, "upper_mark_eV": -1.4}, "Cl 3p": {"electrons_per_atom": 5.6, "centre_eV": -2.18, "lower_mark_eV": -3.5, "upper_mark_eV": -1.1}}, "shares_within_0.3_eV_of_the_valence_band_top_percent": {"Ag 4d": 57, "Cl 3p": 38, "Y 4d": 2, "the rest": 3}, "shares_within_0.3_eV_of_the_conduction_band_bottom_percent": {"Y 4d": 68, "Cl 3p": 8, "the rest": 24}, "shares_of_the_highest_filled_state_percent": {"Ag 4d": 54, "Cl 3p": 44, "the rest": 2}, "shares_of_the_lowest_empty_state_percent": {"Cl 3p": 2, "the rest": 98}}, "ground_state": {"method": "r²SCAN+rVV10", "program": "our DFT code", "energy_above_hull_meV_per_atom": 0, "magnetic_order": "none"}, "notes_on_the_results": {"notes": ["Part of Y 4d lies far down, among the s bands, which pull its lower mark down to −14.4 eV, and can pull its centre too, which comes out at −4.38 eV, so neither is given as a value."]}, "run_times": {"this_property": ["Our DFT code, r²SCAN+rVV10 single point with density of states (10 atoms, 4×4×4 k-mesh, 9×9×9 k-mesh for the density of states): 11 s on 16 vCPUs (AMD EPYC)."]}}